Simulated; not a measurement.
{"formula": "LiPaIr", "space_group": "P4/nmm", "property": "orbital make-up of the electronic states", "method": {"name": "r²SCAN, with Löwdin's projections of the states", "program": "our DFT code", "known_error": "In our tests on 61 crystals, our DFT code and VASP agreed within 0.05 eV on a centre and 1 point on a share nine times in ten, but another choice of orbitals often changes a share by 10 to 60% of itself, and typically moves a centre by 0.1 eV, or by 0.3 for an early metal's d and 0.7 for a metal's p."}, "notes": ["Our DFT code projects the states on free atoms' orbitals, made orthogonal by Löwdin's method, and our own script averages over energy, so counts and shares are approximate.", "A shell's centre is the mean energy of the middle 80% of its filled states, over all its element's atoms, and its marks are the means around their 10% and 90% points. Its count includes its share of the bonds, so a formally empty shell has one too.", "Energies are from the Fermi level, and states are counted down to −12 eV, or −17 for Pa 6d. A shell may have gaps between its marks, so its centre is a mean and needn't be a level. Weight in a distant band can pull a mark far out, and the centre too.", "In reality the 5f states of Pa are much changed by spin–orbit coupling and by correlation, which are left out, so their figures are only a rough guide.", "Densities of states are of both spins, and are converged to about 5%, except beside narrow peaks and in dips. Those at the Fermi level are averaged over about 0.1 eV, so beside a steep edge they take in its tail.", "The rest of the states lies in shells that aren't named, such as most elements' outer s, or in no orbital, as between the atoms. Most metals' empty p shells aren't projected on, so their neighbours' counts and shares take in part of that weight.", "The d shell of Pa is wide enough to take in part of the neighbours' states, so its weight in the filled states and at the Fermi level can be too high.", "These states are calculated without spin–orbit coupling, which would split Ir 5d.", "The remaining notes are on the crystal's structure and ground state.", "Few compounds of Pa have been made, so a missing competing phase is likelier than usual.", "DFT can miss strong correlation in the 5f bands of protactinium, so the real states at the Fermi level may be quite different."], "structure": {"origin_choice": 2, "cell": {"a": 3.853, "c": 7.804}, "sites": [["Li", "2a", 0.75, 0.25, 0], ["Pa", "2c", 0.25, 0.25, 0.327], ["Ir", "2c", 0.25, 0.25, 0.7126]], "relaxed_in": "r²SCAN", "starting_structure": "a guess, made by putting other elements into another crystal's structure, and relaxing or resizing it with learned potentials"}, "values": {"filled_shells": {"Pa 6d": {"electrons_per_atom": 3.2, "centre_eV": -2.99, "lower_mark_eV": -4.9, "upper_mark_eV": -0.6}, "Pa 5f": {"electrons_per_atom": 1.6, "centre_eV": -1.94, "lower_mark_eV": -3.8, "upper_mark_eV": -0.2}, "Ir 5d": {"electrons_per_atom": 7.7, "centre_eV": -3.49, "lower_mark_eV": -4.6, "upper_mark_eV": -2.6}}, "states_at_the_fermi_level_per_eV_per_atom": 0.49, "mean_states_per_eV_per_atom_in_ranges_from_the_fermi_level": {"−1.5 to 0 eV": 0.51, "−0.3 to 0 eV": 0.56, "0 to 0.3 eV": 0.57, "0 to 1.5 eV": 2.52}, "shares_at_the_fermi_level_percent": {"Pa 5f": 55, "Pa 6d": 26, "Ir 5d": 4, "the rest": 15}, "states_at_the_fermi_level_per_eV_per_atom_of_its_element": {"Pa 6d": 0.38, "Pa 5f": 0.81, "Ir 5d": 0.06}}, "ground_state": {"method": "r²SCAN", "program": "our DFT code", "energy_above_hull_meV_per_atom": 0, "magnetic_order": "none"}, "notes_on_the_results": {"notes": ["Within 1.5 eV of the Fermi level the density of states, per eV and atom and averaged over about 0.1 eV, is highest (4.34) at +1.20 eV. Within 1.5 eV of the Fermi level it is lowest (0.42) at the lower end of that range."]}, "run_times": {"this_property": ["Our DFT code, r²SCAN single point with density of states (6 atoms, 405 k-points, 2,601-point k-mesh for the density of states): 17 s on 4 vCPUs (AMD EPYC)."]}}